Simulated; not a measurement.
{"series": "Paramagnetic pairs with F on a site of O in bixbyite Y₂O₃, at the charge 0", "what_changes": "its partner (a small v is a vacancy)", "about": "These values are gathered from the members' own records, and the series may have further members that aren't given here. A pair of members is compared in the methods that have both. The methods disagree on it if two put it in opposite orders, each by more than any stated margin, and it's otherwise too close to tell if one is within that margin. Signs are counted likewise. A percentage is null where the mean size is within the margin. Agreement between methods doesn't show that they're right.", "quantities": [{"quantity": "the principal hyperfine coupling of ¹⁷O, for the shell and along the axis where it's largest in HSE06, in MHz", "methods_and_checks": ["These are calculated by DFT in VASP, in HSE06, a dielectric-dependent PBE0, r²SCAN and PBEsol, all at HSE06's static structure, with no spin–orbit coupling. Even in the hybrids, a small isotropic part can be off by tens of per cent or more for that reason, as each record's tests on radicals show. Each cell has one k-point. For the same spin density a coupling goes as 1/S. Against measured couplings, HSE06's median error in size was 7% for nuclei other than transition-metal guests' own, which passed our check, and 39% for those, which missed it: d³ and d⁵ ions were too small, and the d⁷ and d⁸ ions of Co, Ni and Cu too large."], "members": [{"member": "Al_Y, S = 1/2", "note": "on site 2 of Y's 2 kinds (6 O at a mean 2.28 Å in the crystal)", "HSE06": -25.2, "DD-PBE0": -25.9, "r²SCAN": -27.8, "PBEsol": -21.9}, {"member": "v_O, S = 1/2", "HSE06": -15.4, "DD-PBE0": -16.0, "r²SCAN": -17.8, "PBEsol": -11.1}], "agreement": {"margin": 1.0, "all methods": {"on_each_member's_sign": {"agree": 2, "disagree": 0}, "on_each_pair's_order": {"agree": 1, "disagree": 0}}, "DD-PBE0 against HSE06": {"on_each_member's_sign": {"agree": 2, "disagree": 0}, "on_each_pair's_order": {"agree": 1, "disagree": 0}, "mean_difference": -0.65, "mean_absolute_difference_as_percent_of_the_mean_size": 3.2, "mean_absolute_difference_in_changes_between_members_as_percent_of_their_mean_size": 1.0}, "r²SCAN against HSE06": {"on_each_member's_sign": {"agree": 2, "disagree": 0}, "on_each_pair's_order": {"agree": 1, "disagree": 0}, "mean_difference": -2.5, "mean_absolute_difference_as_percent_of_the_mean_size": 12.3, "mean_absolute_difference_in_changes_between_members_as_percent_of_their_mean_size": 2.0}, "PBEsol against HSE06": {"on_each_member's_sign": {"agree": 2, "disagree": 0}, "on_each_pair's_order": {"agree": 1, "disagree": 0}, "mean_difference": 3.8, "mean_absolute_difference_as_percent_of_the_mean_size": 18.7, "mean_absolute_difference_in_changes_between_members_as_percent_of_their_mean_size": 10.2}}}, {"quantity": "the principal hyperfine coupling of ⁸⁹Y, for the shell and along the axis where it's largest in HSE06, in MHz", "methods_and_checks": ["These are calculated by DFT in VASP, in HSE06, a dielectric-dependent PBE0, r²SCAN and PBEsol, all at HSE06's static structure, with no spin–orbit coupling. Even in the hybrids, a small isotropic part can be off by tens of per cent or more for that reason, as each record's tests on radicals show. Each cell has one k-point. For the same spin density a coupling goes as 1/S. Against measured couplings, HSE06's median error in size was 7% for nuclei other than transition-metal guests' own, which passed our check, and 39% for those, which missed it: d³ and d⁵ ions were too small, and the d⁷ and d⁸ ions of Co, Ni and Cu too large."], "members": [{"member": "Al_Y, S = 1/2", "note": "on site 2 of Y's 2 kinds (6 O at a mean 2.28 Å in the crystal)", "HSE06": -84.6, "DD-PBE0": -85.0, "r²SCAN": -82.3, "PBEsol": -86.5}, {"member": "v_O, S = 1/2", "HSE06": -47.7, "DD-PBE0": -48.3, "r²SCAN": -58.0, "PBEsol": -33.6}], "agreement": {"margin": 1.0, "all methods": {"on_each_member's_sign": {"agree": 2, "disagree": 0}, "on_each_pair's_order": {"agree": 1, "disagree": 0}}, "DD-PBE0 against HSE06": {"on_each_member's_sign": {"agree": 2, "disagree": 0}, "on_each_pair's_order": {"agree": 1, "disagree": 0}, "mean_difference": -0.5, "mean_absolute_difference_as_percent_of_the_mean_size": 0.8, "mean_absolute_difference_in_changes_between_members_as_percent_of_their_mean_size": 0.5}, "r²SCAN against HSE06": {"on_each_member's_sign": {"agree": 2, "disagree": 0}, "on_each_pair's_order": {"agree": 1, "disagree": 0}, "mean_difference": -4.0, "mean_absolute_difference_as_percent_of_the_mean_size": 9.5, "mean_absolute_difference_in_changes_between_members_as_percent_of_their_mean_size": 34.1}, "PBEsol against HSE06": {"on_each_member's_sign": {"agree": 2, "disagree": 0}, "on_each_pair's_order": {"agree": 1, "disagree": 0}, "mean_difference": 6.1, "mean_absolute_difference_as_percent_of_the_mean_size": 12.1, "mean_absolute_difference_in_changes_between_members_as_percent_of_their_mean_size": 43.4}}}]}